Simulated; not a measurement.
{"material": "P6₃/mmc InGaO₃(0001) on P6₃/mmc GaSe(0001)", "family": "junctions of semiconductors and insulators", "design": {"substrate": "GaSe P6_3/mmc", "film": "InGaO3", "fit": 1}, "method": "One abrupt interface between two stoichiometric slabs in vacuum, at 0 K, with the film strained to the substrate. Indices are on the axes of each space group's standard setting. Each crystal was relaxed beforehand in r²SCAN+rVV10 in VASP. The learned potential PET-MAD ranked its faces and endings, and with D3 chose the arrangement, and but for magnetic metals and some other magnets set the film's thinning and inner displacements and each slab's far face, which DFT holds as they are. r²SCAN+rVV10 in our DFT code (PAW, 480 eV, dipole correction) relaxed up to 6 Å on each side of the interface, and the same atoms of each slab alone, for up to three pairs of endings. The values are those of the pair with the highest work of separation less the cost of its two cuts, which is the potential's less what the bare slabs gain in DFT. Band edges are those of the unstrained bulk crystals in HSE06, plus any spin–orbit shift from r²SCAN in VASP, lined up by the atoms' potentials in each slab's middle, and followed to the interface along any field there.", "check_against_measurements": {"summary": "The valence offsets were compared with published measurements on 103 pairs, whatever face was measured, and the conduction offsets on 40, many of them derived from measured gaps. They were 0.91 and 0.93 eV off (root mean square). Half of the valence offsets were within 0.38 eV, but 19 missed by over 1 eV, and the worst by 3.9 eV. Sorted afterwards, those with a face that is said to be made neutral by a partly filled plane, or with a warning of a field, did no better than predicting no change, and those with a gap of over 6 eV were about 1.2 eV off. The work and the dipole are unchecked. About a fifth of the library was added after this comparison: most of its magnets, ordered alloys and semimetals, every crystal of over 24 atoms, and those with Pr, Nd or a noble gas.", "properties": {"valence offset": {"bar": "missed, with a mean error in a change of 0.92 eV, against a bar of 0.35 and 1.76 for predicting no change", "least_change_taken_as_resolved": "0.95 eV"}, "conduction offset": {"bar": "missed, with a mean error in a change of 0.70 eV, against a bar of 0.35 and 1.42 for predicting no change", "least_change_taken_as_resolved": "0.95 eV"}}}, "warnings": ["Nothing tests how far the two crystals would react in time, or whether this interface could be grown. Other faces, endings or oxygen contents can give very different values."], "caution": "Some of these results are doubtful; see the notes after them.", "substrate": {"formula": "GaSe", "space_group": "P6_3/mmc", "lattice_lengths_A": [3.757, 3.757, 16.024], "face": "(0001)", "cells_in_the_ending": 1, "outer_planes_before_relaxing": "Se, Ga at 1.2 Å", "on_the_relaxed_bare_face": "each element's outermost atom lies at a depth of 0.0 Å for Se and 1.2 Å for Ga", "hse06_gap_eV": 1.79, "r2scan_rvv10_gap_without_spin_orbit_coupling_eV": 1.41, "spin_orbit_coupling_included": true, "bare_ionisation_energy_eV": 5.44, "bare_electron_affinity_eV": 3.64}, "film": {"formula": "InGaO3", "space_group": "P6_3/mmc", "lattice_lengths_A": [3.322, 3.322, 12.027], "face": "(0001)", "cells_in_the_ending": 2, "outer_planes_before_relaxing": "GaO, O₂ at 2.0 Å", "on_the_relaxed_bare_face": "each element's outermost atom lies at a depth of 0.0 Å for O, 0.7 Å for Ga and 3.5 Å for In", "note": "The lattice lengths are the unstrained crystal's, and the bare levels the strained film's.", "hse06_gap_eV": 3.3, "r2scan_rvv10_gap_without_spin_orbit_coupling_eV": 2.19, "spin_orbit_coupling_included": true, "bare_ionisation_energy_eV": 8.32, "bare_electron_affinity_eV": 5.02}, "fit": "4 cells of InGaO₃(0001) on 3 of GaSe(0001), with [2-1-10] along [1-100], in 36.7 Å² and 96 atoms; the film is strained by −2.0% and −2.0% in the plane and +1.9% along its normal", "values": {"valence_offset_eV": -3.66, "conduction_offset_eV": -2.16, "work_of_separation_J_per_m2": 0.27, "shortest_distance_across_A": 3.17, "interface_dipole_eV": -0.78, "alignment": "a broken gap (type III), with the lower conduction edge in InGaO₃ and the higher valence edge in GaSe"}, "standard_errors": {"valence_offset_eV": 0.2, "conduction_offset_eV": 0.2, "interface_dipole_eV": 0.2}, "definitions": {"valence_offset_eV": "The film's valence edge less the substrate's.", "conduction_offset_eV": "The film's conduction edge less the substrate's.", "work_of_separation_J_per_m2": "The energy to part the interface into two relaxed slabs, with the film still strained.", "shortest_distance_across_A": "The shortest distance between an atom of the substrate and one of the film.", "interface_dipole_eV": "How far joining raises the film's levels against the substrate's, from where a common vacuum level puts them.", "standard_errors": "Rough allowances for tied endings, a field in a slab, charge in r²SCAN's bands or a semimetal's gap on the k-mesh. They aren't statistical, and leave out the method's own error."}, "search": ["the learned potential PET-MAD, with D3's dispersion, relaxed 32 placings, and has a work of separation of 0.39 J/m² for this one", "GaSe ends, before relaxing and in one cell of its face, in Se, Ga at 1.2 Å", "InGaO₃(0001) is made neutral by a partly filled outer plane, and ends, before relaxing and in 2 cells of its face, in GaO, O₂ at 2.0 Å"], "other_endings": [], "bonding": "shortest distance across 3.17 Å (O–Se, the film's atom first); contacts within 1.17 times their covalent radii and 0.7 Å of both atoms' shortest: none", "structure": {"cell_A": [[0.0, 6.508, 0.0], [-5.636, -3.254, 0.0], [0.0, 0.0, 56.0]], "symbols": "Se Ga Ga Se Se Ga Ga Se Se Ga Ga Se Se Ga Ga Se Se Ga Ga Se Se Ga Ga Se Se Ga Ga Se Se Ga Ga Se Se Ga Ga Se Ga O O O In In O O Ga O Ga O O O In In O O Ga O Ga O O O In In O O O Ga Ga O O O In In O O Ga O Ga O O O In In O O Ga O Ga O O O In In O O O Ga", "substrate_atoms": 36, "positions_from_the_learned_potential_A": [[-3.76, 2.17, 6.7], [-1.88, 1.09, 7.86], [-1.88, 1.08, 10.3], [-3.76, 2.17, 11.46], [-1.88, 1.08, 14.72], [-3.76, 2.17, 15.88], [-3.76, 2.17, 18.32], [-1.88, 1.08, 19.47], [-3.76, 2.17, 22.73], [-1.88, 1.09, 23.91], [-1.88, 1.08, 26.35], [-3.76, 2.17, 27.5], [-0.0, 2.17, 6.7], [-3.76, -2.17, 7.86], [-3.76, 4.34, 10.3], [0.0, 2.17, 11.46], [-3.76, -2.17, 14.72], [0.0, 2.17, 15.88], [0.0, 2.17, 18.32], [-3.76, -2.17, 19.47], [0.0, 2.17, 22.73], [-3.76, 4.33, 23.9], [-3.76, 4.32, 26.33], [-5.62, -1.09, 27.46], [-1.88, -1.08, 6.7], [-0.0, 4.34, 7.86], [-5.64, 1.08, 10.3], [-1.88, 5.42, 11.46], [0.0, 4.34, 14.72], [-1.88, 5.42, 15.88], [-1.88, 5.42, 18.32], [0.0, 4.34, 19.47], [-1.88, 5.42, 22.73], [-5.63, 1.09, 23.91], [-5.63, 1.08, 26.35], [-1.89, -1.09, 27.46], [-3.85, 1.23, 48.56], [-3.93, -0.39, 49.3], [-0.4, 2.86, 46.75], [-3.34, 1.23, 46.81], [-1.36, 4.48, 45.77], [-4.25, -0.4, 45.58], [-5.17, -2.03, 44.55], [-2.35, -0.4, 44.63], [-5.16, -2.02, 42.62], [-1.41, 4.48, 42.62], [-2.35, -0.4, 42.62], [-4.22, -0.4, 42.62], [-5.16, -2.02, 40.64], [-2.35, -0.4, 40.64], [-1.41, 4.48, 39.55], [-4.23, -0.4, 39.55], [-0.47, 2.86, 38.46], [-3.29, 1.23, 38.46], [-0.47, 2.86, 36.49], [-1.41, 4.48, 36.49], [-3.29, 1.23, 36.49], [-4.23, -0.4, 36.49], [-0.4, 2.86, 34.54], [-3.35, 1.23, 34.45], [-1.4, 4.44, 33.61], [-4.21, -0.33, 33.26], [-5.31, -1.79, 32.24], [-2.22, -0.55, 32.33], [-1.03, 3.81, 30.02], [-1.0, 5.44, 30.85], [-3.85, -2.02, 48.56], [-3.93, 2.86, 49.3], [-0.4, 6.11, 46.75], [-3.34, 4.48, 46.81], [-1.36, 1.23, 45.77], [-4.25, 2.86, 45.58], [-5.17, 1.23, 44.55], [-2.35, 2.86, 44.63], [-5.16, 1.23, 42.62], [-1.41, 1.23, 42.62], [-2.35, 2.86, 42.62], [-4.22, 2.86, 42.62], [-5.16, 1.23, 40.64], [-2.35, 2.86, 40.64], [-1.41, 1.23, 39.55], [-4.23, 2.86, 39.55], [-0.47, 6.11, 38.46], [-3.29, 4.49, 38.46], [-0.47, 6.11, 36.49], [-1.41, 1.23, 36.49], [-3.29, 4.48, 36.49], [-4.23, 2.86, 36.49], [-0.4, 6.11, 34.54], [-3.36, 4.48, 34.45], [-1.4, 1.18, 33.61], [-4.21, 2.92, 33.26], [-5.32, 1.46, 32.24], [-2.22, 2.71, 32.33], [-1.04, 0.56, 30.02], [-1.0, 2.19, 30.84]], "relaxed_positions_A": [[-3.76, 2.17, 6.7], [-1.88, 1.09, 7.86], [-1.88, 1.08, 10.3], [-3.76, 2.17, 11.46], [-1.88, 1.08, 14.72], [-3.76, 2.17, 15.88], [-3.76, 2.17, 18.32], [-1.88, 1.08, 19.47], [-3.76, 2.17, 22.73], [-1.88, 1.09, 23.9], [-1.89, 1.09, 26.34], [-3.76, 2.18, 27.51], [-0.0, 2.17, 6.7], [-3.76, -2.17, 7.86], [-3.76, 4.34, 10.3], [0.0, 2.17, 11.46], [-3.76, -2.17, 14.72], [0.0, 2.17, 15.88], [0.0, 2.17, 18.32], [-3.76, -2.17, 19.47], [0.0, 2.17, 22.73], [-3.76, 4.33, 23.89], [-3.76, 4.33, 26.31], [-5.62, -1.08, 27.46], [-1.88, -1.08, 6.7], [-0.0, 4.34, 7.86], [-5.64, 1.08, 10.3], [-1.88, 5.42, 11.46], [0.0, 4.34, 14.72], [-1.88, 5.42, 15.88], [-1.88, 5.42, 18.32], [0.0, 4.34, 19.47], [-1.88, 5.42, 22.73], [-5.63, 1.09, 23.9], [-5.63, 1.09, 26.33], [-1.89, -1.08, 27.45], [-3.85, 1.22, 48.56], [-3.93, -0.4, 49.3], [-0.4, 2.85, 46.75], [-3.34, 1.22, 46.81], [-1.36, 4.47, 45.77], [-4.25, -0.41, 45.58], [-5.16, -2.04, 44.54], [-2.34, -0.41, 44.63], [-5.16, -2.03, 42.61], [-1.4, 4.47, 42.61], [-2.34, -0.41, 42.61], [-4.22, -0.41, 42.61], [-5.16, -2.03, 40.64], [-2.34, -0.41, 40.64], [-1.4, 4.47, 39.55], [-4.22, -0.41, 39.55], [-0.47, 2.85, 38.46], [-3.28, 1.22, 38.46], [-0.47, 2.85, 36.48], [-1.4, 4.47, 36.48], [-3.28, 1.22, 36.48], [-4.22, -0.41, 36.48], [-0.4, 2.84, 34.55], [-3.34, 1.22, 34.46], [-1.4, 4.42, 33.6], [-4.21, -0.33, 33.25], [-5.3, -1.81, 32.24], [-2.22, -0.55, 32.34], [-1.05, 3.8, 30.04], [-1.02, 5.43, 30.82], [-3.85, -2.03, 48.56], [-3.93, 2.85, 49.3], [-0.4, 6.1, 46.75], [-3.34, 4.47, 46.81], [-1.36, 1.22, 45.77], [-4.25, 2.85, 45.58], [-5.16, 1.22, 44.54], [-2.34, 2.85, 44.63], [-5.16, 1.22, 42.61], [-1.4, 1.22, 42.61], [-2.34, 2.85, 42.61], [-4.22, 2.85, 42.61], [-5.16, 1.22, 40.64], [-2.34, 2.85, 40.64], [-1.4, 1.22, 39.55], [-4.22, 2.85, 39.55], [-0.47, 6.1, 38.46], [-3.28, 4.48, 38.46], [-0.47, 6.1, 36.48], [-1.4, 1.22, 36.48], [-3.28, 4.47, 36.48], [-4.22, 2.85, 36.48], [-0.4, 6.1, 34.55], [-3.35, 4.47, 34.46], [-1.4, 1.17, 33.6], [-4.2, 2.92, 33.25], [-5.3, 1.44, 32.24], [-2.22, 2.71, 32.34], [-1.05, 0.55, 30.04], [-1.0, 2.18, 30.82]], "largest_force_eV_per_A": 0.039}, "notes_on_the_results": {"warnings": ["The slab of InGaO₃ carries a field, by which its levels are put 0.15 eV lower at the interface than in its middle. The values are less sure for that.", "InGaO₃'s bare levels, and so the dipole, are those of its partly filled plane, and may be far from a real surface's. So may the line-up, where the crystals hardly bond.", "In r²SCAN's narrower gaps the two crystals' bands overlap, so charge that passes between them may make the offsets too small.", "The joined cell has rearranged, moving an atom of Ga in InGaO₃ by 1.6 Å, and another search could end elsewhere."]}, "run_times": ["structure search with the learned potential PET-MAD and D3 (96 atoms): 117 s on 16 vCPUs (Intel Xeon).", "r²SCAN+rVV10 potentials and edges of a bulk crystal in our DFT code, 2 runs (8 to 10 atoms): 6 to 7 s each on 16 vCPUs (AMD EPYC, Intel Xeon).", "HSE06 band edges of a bulk crystal in our DFT code, 2 runs (8 to 10 atoms): 7 to 8 s each on 16 vCPUs (AMD EPYC).", "r²SCAN+rVV10 relaxation of a slab in our DFT code, 3 runs (36 to 96 atoms): 48 to 301 s each on 16 vCPUs (AMD EPYC).", "r²SCAN+rVV10 single point of a slab in our DFT code, 3 runs (36 to 96 atoms): 20 to 102 s each on 16 vCPUs (AMD EPYC)."]}